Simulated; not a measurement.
{"series": "Selective deposition: each precursor on a layer of PhSH [benzenethiol] on bare W(110)", "what_changes": "the precursor", "about": "These values are gathered from the members' own records, and the series may have further members that aren't given here. A pair of members is compared in the methods that have both. The methods disagree on it if two put it in opposite orders, each by more than any stated margin, and it's otherwise too close to tell if one is within that margin. Signs are counted likewise. A percentage is null where the mean size is within the margin. Agreement between methods doesn't show that they're right.", "quantities": [{"quantity": "the whole precursor's adsorption energy on the full layer, in eV", "methods_and_checks": ["Plane-wave PAW DFT on slabs in the DFT code. Learned potentials proposed the structures, r²SCAN+rVV10 converged them, and any other method is a single point on those. Energies have no zero-point terms. Each member has the fastest of its searched reactions, by transition-state theory at 250 °C and 10 Pa, so the sort can change along the series. A product can fall back until its by-product leaves, or until a further step uses it up, which is assumed to take a second. An H atom that splits off an arriving molecule on a metal is assumed not to return. The layer is one packing in a small periodic cell, on an ideal slab, and a missing molecule repeats in every cell. A real layer has a range of gaps, and boundaries and dirt, and can spread aside to make room. A co-reactant can also change it, as by hydrolysing a silane's remaining ligands. So these numbers don't say whether a real film grows. No barrier in a layer has been checked against a measurement. Forty cases on layers were searched again, from another seed and with twice the effort. In r²SCAN+rVV10, 76 bound states moved by 0.06 eV on average (5% of the binding), and three were lower by 0.2 to 0.9 eV. 126 reactions' tops moved by 0.15 eV (13% of their mean distance from the gas's level): 12 were lower by 0.2 to 1.3 eV, and 14 higher by 0.2 to 1.0. So the fastest rate at 250 °C moved over a hundredfold on 17 of 75 faces. Both searches share their potentials and their rules for sites, and can miss the same path. These are calculated steps on ideal slabs, and no forecast of whether or where a film grows, even where the methods agree. A rule that we built on such steps called 22 of 50 published cases of selective deposition rightly (44%), where always saying “no selectivity” gets 25."], "members": [{"member": "Hf(NMe₂)₄ [tetrakis(dimethylamido)hafnium]", "r²SCAN+rVV10": -0.89, "rev-vdW-DF2": -0.73, "optB88-vdW": -0.99}, {"member": "HfCl₄ [hafnium tetrachloride]", "r²SCAN+rVV10": -0.83, "rev-vdW-DF2": -0.64, "optB88-vdW": -0.78}, {"member": "HfCp(NMe₂)₃ [(cyclopentadienyl)tris(dimethylamido)hafnium]", "r²SCAN+rVV10": -0.91, "rev-vdW-DF2": -0.79, "optB88-vdW": -1.04}, {"member": "Mo(CO)₆ [hexacarbonylmolybdenum]", "r²SCAN+rVV10": -0.52, "rev-vdW-DF2": -0.4, "optB88-vdW": -0.58}, {"member": "MoCl₅ [molybdenum pentachloride]", "r²SCAN+rVV10": -4.11, "rev-vdW-DF2": -3.79, "optB88-vdW": -4.11}], "agreement": {"margin": 0.1, "all methods": {"on_each_member's_sign": {"agree": 5, "disagree": 0}, "on_each_pair's_order": {"agree": 7, "disagree": 0, "too_close_to_tell": 3}}, "rev-vdW-DF2 against r²SCAN+rVV10": {"on_each_member's_sign": {"agree": 5, "disagree": 0}, "on_each_pair's_order": {"agree": 7, "disagree": 0, "too_close_to_tell": 3}, "mean_difference": 0.182, "mean_absolute_difference_as_percent_of_the_mean_size": 12.5, "mean_absolute_difference_in_changes_between_members_as_percent_of_their_mean_size": 6.5}, "optB88-vdW against r²SCAN+rVV10": {"on_each_member's_sign": {"agree": 5, "disagree": 0}, "on_each_pair's_order": {"agree": 7, "disagree": 0, "too_close_to_tell": 3}, "mean_difference": -0.048, "mean_absolute_difference_as_percent_of_the_mean_size": 4.7, "mean_absolute_difference_in_changes_between_members_as_percent_of_their_mean_size": 6.3}}}, {"quantity": "the energy of the fastest reaction's top on the full layer, from the reactants, in eV", "methods_and_checks": ["Plane-wave PAW DFT on slabs in the DFT code. Learned potentials proposed the structures, r²SCAN+rVV10 converged them, and any other method is a single point on those. Energies have no zero-point terms. Each member has the fastest of its searched reactions, by transition-state theory at 250 °C and 10 Pa, so the sort can change along the series. A product can fall back until its by-product leaves, or until a further step uses it up, which is assumed to take a second. An H atom that splits off an arriving molecule on a metal is assumed not to return. The layer is one packing in a small periodic cell, on an ideal slab, and a missing molecule repeats in every cell. A real layer has a range of gaps, and boundaries and dirt, and can spread aside to make room. A co-reactant can also change it, as by hydrolysing a silane's remaining ligands. So these numbers don't say whether a real film grows. No barrier in a layer has been checked against a measurement. Forty cases on layers were searched again, from another seed and with twice the effort. In r²SCAN+rVV10, 76 bound states moved by 0.06 eV on average (5% of the binding), and three were lower by 0.2 to 0.9 eV. 126 reactions' tops moved by 0.15 eV (13% of their mean distance from the gas's level): 12 were lower by 0.2 to 1.3 eV, and 14 higher by 0.2 to 1.0. So the fastest rate at 250 °C moved over a hundredfold on 17 of 75 faces. Both searches share their potentials and their rules for sites, and can miss the same path. These are calculated steps on ideal slabs, and no forecast of whether or where a film grows, even where the methods agree. A rule that we built on such steps called 22 of 50 published cases of selective deposition rightly (44%), where always saying “no selectivity” gets 25."], "members": [{"member": "Hf(NMe₂)₄ [tetrakis(dimethylamido)hafnium]", "note": "Hf(NMe₂)₄ → C₈H₂₃HfN₄* + H*, by C–H scission. Its product has a HfC₈H₂₃N₄ with no bond to the face or the layer. Whether that would stay wasn't calculated.", "r²SCAN+rVV10": 0.36, "rev-vdW-DF2": 0.54, "optB88-vdW": 0.31}, {"member": "HfCl₄ [hafnium tetrachloride]", "note": "No further reaction was searched, since in the learned potential the precursor reacts freely with the face itself. The products of scission of its Hf–Cl bond didn't keep their bonds as DFT relaxed them."}, {"member": "HfCp(NMe₂)₃ [(cyclopentadienyl)tris(dimethylamido)hafnium]", "note": "HfCp(NMe₂)₃ → C₁₁H₂₂HfN₃* + H*, by C–H scission. Its product has a HfC₁₁H₂₂N₃ with no bond to the face or the layer. Whether that would stay wasn't calculated.", "r²SCAN+rVV10": 0.43, "rev-vdW-DF2": 0.55, "optB88-vdW": 0.37}, {"member": "Mo(CO)₆ [hexacarbonylmolybdenum]", "note": "[C₆H₅S]* + Mo(CO)₆ → [C₆H₅S]Mo(CO)₅* + CO, where the inhibitor's group is in square brackets.", "rev-vdW-DF2": 0.38, "optB88-vdW": 0.31}, {"member": "MoCl₅ [molybdenum pentachloride]", "note": "MoCl₅ → MoCl₄* + Cl*. Somewhere on its path inhibitors have moved across the face, with no barrier calculated for that.", "r²SCAN+rVV10": -3.59, "rev-vdW-DF2": -3.29, "optB88-vdW": -3.65}]}, {"quantity": "the whole precursor's adsorption energy on the layer with one molecule missing, in eV", "methods_and_checks": ["Plane-wave PAW DFT on slabs in the DFT code. Learned potentials proposed the structures, r²SCAN+rVV10 converged them, and any other method is a single point on those. Energies have no zero-point terms. Each member has the fastest of its searched reactions, by transition-state theory at 250 °C and 10 Pa, so the sort can change along the series. A product can fall back until its by-product leaves, or until a further step uses it up, which is assumed to take a second. An H atom that splits off an arriving molecule on a metal is assumed not to return. The layer is one packing in a small periodic cell, on an ideal slab, and a missing molecule repeats in every cell. A real layer has a range of gaps, and boundaries and dirt, and can spread aside to make room. A co-reactant can also change it, as by hydrolysing a silane's remaining ligands. So these numbers don't say whether a real film grows. No barrier in a layer has been checked against a measurement. Forty cases on layers were searched again, from another seed and with twice the effort. In r²SCAN+rVV10, 76 bound states moved by 0.06 eV on average (5% of the binding), and three were lower by 0.2 to 0.9 eV. 126 reactions' tops moved by 0.15 eV (13% of their mean distance from the gas's level): 12 were lower by 0.2 to 1.3 eV, and 14 higher by 0.2 to 1.0. So the fastest rate at 250 °C moved over a hundredfold on 17 of 75 faces. Both searches share their potentials and their rules for sites, and can miss the same path. These are calculated steps on ideal slabs, and no forecast of whether or where a film grows, even where the methods agree. A rule that we built on such steps called 22 of 50 published cases of selective deposition rightly (44%), where always saying “no selectivity” gets 25."], "members": [{"member": "Hf(NMe₂)₄ [tetrakis(dimethylamido)hafnium]", "r²SCAN+rVV10": -2.33, "rev-vdW-DF2": -1.85, "optB88-vdW": -1.95}, {"member": "HfCl₄ [hafnium tetrachloride]", "r²SCAN+rVV10": -3.19, "rev-vdW-DF2": -2.85, "optB88-vdW": -2.84}, {"member": "HfCp(NMe₂)₃ [(cyclopentadienyl)tris(dimethylamido)hafnium]", "r²SCAN+rVV10": -2.4, "rev-vdW-DF2": -2.0, "optB88-vdW": -1.93}, {"member": "Mo(CO)₆ [hexacarbonylmolybdenum]", "r²SCAN+rVV10": -5.5, "rev-vdW-DF2": -4.85, "optB88-vdW": -4.57}, {"member": "MoCl₅ [molybdenum pentachloride]", "r²SCAN+rVV10": -6.98, "rev-vdW-DF2": -6.4, "optB88-vdW": -6.33}], "agreement": {"margin": 0.1, "all methods": {"on_each_member's_sign": {"agree": 5, "disagree": 0}, "on_each_pair's_order": {"agree": 9, "disagree": 0, "too_close_to_tell": 1}}, "rev-vdW-DF2 against r²SCAN+rVV10": {"on_each_member's_sign": {"agree": 5, "disagree": 0}, "on_each_pair's_order": {"agree": 9, "disagree": 0, "too_close_to_tell": 1}, "mean_difference": 0.49, "mean_absolute_difference_as_percent_of_the_mean_size": 12.0, "mean_absolute_difference_in_changes_between_members_as_percent_of_their_mean_size": 6.5}, "optB88-vdW against r²SCAN+rVV10": {"on_each_member's_sign": {"agree": 5, "disagree": 0}, "on_each_pair's_order": {"agree": 9, "disagree": 0, "too_close_to_tell": 1}, "mean_difference": 0.556, "mean_absolute_difference_as_percent_of_the_mean_size": 13.6, "mean_absolute_difference_in_changes_between_members_as_percent_of_their_mean_size": 11.5}}}, {"quantity": "the energy of the fastest reaction's top on the layer with one molecule missing, from the reactants, in eV", "methods_and_checks": ["Plane-wave PAW DFT on slabs in the DFT code. Learned potentials proposed the structures, r²SCAN+rVV10 converged them, and any other method is a single point on those. Energies have no zero-point terms. Each member has the fastest of its searched reactions, by transition-state theory at 250 °C and 10 Pa, so the sort can change along the series. A product can fall back until its by-product leaves, or until a further step uses it up, which is assumed to take a second. An H atom that splits off an arriving molecule on a metal is assumed not to return. The layer is one packing in a small periodic cell, on an ideal slab, and a missing molecule repeats in every cell. A real layer has a range of gaps, and boundaries and dirt, and can spread aside to make room. A co-reactant can also change it, as by hydrolysing a silane's remaining ligands. So these numbers don't say whether a real film grows. No barrier in a layer has been checked against a measurement. Forty cases on layers were searched again, from another seed and with twice the effort. In r²SCAN+rVV10, 76 bound states moved by 0.06 eV on average (5% of the binding), and three were lower by 0.2 to 0.9 eV. 126 reactions' tops moved by 0.15 eV (13% of their mean distance from the gas's level): 12 were lower by 0.2 to 1.3 eV, and 14 higher by 0.2 to 1.0. So the fastest rate at 250 °C moved over a hundredfold on 17 of 75 faces. Both searches share their potentials and their rules for sites, and can miss the same path. These are calculated steps on ideal slabs, and no forecast of whether or where a film grows, even where the methods agree. A rule that we built on such steps called 22 of 50 published cases of selective deposition rightly (44%), where always saying “no selectivity” gets 25."], "members": [{"member": "Hf(NMe₂)₄ [tetrakis(dimethylamido)hafnium]", "note": "Hf(NMe₂)₄ → C₈H₂₃HfN₄* + H*, by C–H scission.", "r²SCAN+rVV10": -1.98, "rev-vdW-DF2": -1.44, "optB88-vdW": -1.37}, {"member": "HfCl₄ [hafnium tetrachloride]", "note": "HfCl₄ → its products* (Hf–Cl parted). It's taken to have no barrier, which DFT didn't test."}, {"member": "HfCp(NMe₂)₃ [(cyclopentadienyl)tris(dimethylamido)hafnium]", "note": "HfCp(NMe₂)₃ → C₁₁H₂₂HfN₃* + H*, by C–H scission.", "r²SCAN+rVV10": -1.73, "rev-vdW-DF2": -1.49, "optB88-vdW": -1.47}, {"member": "Mo(CO)₆ [hexacarbonylmolybdenum]", "note": "No further reaction was searched, since in the learned potential the precursor reacts freely with the face itself. The products of scission of its Mo–CO bond didn't keep their bonds as DFT relaxed them."}, {"member": "MoCl₅ [molybdenum pentachloride]", "note": "No further reaction was searched, since in the learned potential the precursor reacts freely with the face itself. The products of scission of its Mo–Cl bond didn't keep their bonds as DFT relaxed them."}], "agreement": {"margin": 0.1, "all methods": {"on_each_member's_sign": {"agree": 2, "disagree": 0}, "on_each_pair's_order": {"agree": 0, "disagree": 0, "too_close_to_tell": 1}}, "rev-vdW-DF2 against r²SCAN+rVV10": {"on_each_member's_sign": {"agree": 2, "disagree": 0}, "on_each_pair's_order": {"agree": 0, "disagree": 0, "too_close_to_tell": 1}, "mean_difference": 0.39, "mean_absolute_difference_as_percent_of_the_mean_size": 21.0, "mean_absolute_difference_in_changes_between_members_as_percent_of_their_mean_size": 120.0}, "optB88-vdW against r²SCAN+rVV10": {"on_each_member's_sign": {"agree": 2, "disagree": 0}, "on_each_pair's_order": {"agree": 0, "disagree": 0, "too_close_to_tell": 1}, "mean_difference": 0.435, "mean_absolute_difference_as_percent_of_the_mean_size": 23.5, "mean_absolute_difference_in_changes_between_members_as_percent_of_their_mean_size": 140.0}}}]}